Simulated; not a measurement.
{"property": "how strain changes a point defect's energies", "host": "monoclinic HfO2", "formula": "HfO2", "defect": "Nb on a site of Hf paired with Y on a site of Hf", "symbol": "Nb_Hf–Y_Hf", "method": "Plane-wave PAW DFT, in a supercell of 144 sites with one k-point away from Γ, Gaussian smearing of 0.01 eV and no symmetry, at 0 K and without vibrations, dispersion or spin–orbit coupling. Each charge starts from its own lowest site, structure and spin, which a search of many sites, rebonded shapes and random moves had found in r²SCAN and HSE06, without strain and with an older build. HSE06 relaxed the atoms to 0.005 eV/Å without strain, and to 0.01 at each strain of the series. DD-r²SCAN, r²SCAN and HSEsol each moved the atoms again, without strain. Each method has its own lattice and elastic constants, and its cutoff's middle is 510 eV in HSE06, 570 eV in DD-r²SCAN, 570 eV in r²SCAN and 570 eV in HSEsol. DD-r²SCAN is a dielectric-dependent global hybrid on r²SCAN, whose 22.0% of exact exchange is the inverse of r²SCAN's optical permittivity. Each relaxed cell was searched for lower electronic states, with an open shell's net spin held. A strained one starts from the unstrained structure and magnetic order, so another form may come lower under strain. Dipoles come from the stress less the perfect supercell's, averaged over the defect's own symmetry. Charged formation energies have Kumagai and Oba's correction, with r²SCAN's static permittivity and its slope in the strain. Their dipoles take the band edge's own slope, in place of the program's estimated offset.", "known_error": "Against measurements, and as a share of their mean size, HSE06 missed the volumes of 12 dopants in Si, Ge, GaAs and diamond by 20% on average, the pressure shifts of 16 levels in Si, Ge, GaAs and InP by 19%, and the traceless dipoles of 6 defects in Si and diamond by 26%, with every clear sign right. Most of those levels' shifts are largely the band's own. No other host was checked, and so no oxide or nitride.", "definitions": "Strain and stress are positive in tension. The conventional cell's a lies along x and its b in the plane of x and y, and tensors are listed as xx, yy, zz, yz, xz and xy. The elastic dipole is minus the formation energy's slope in the strain, with the atoms' chemical potentials fixed. The relaxation volume is that energy's slope in the pressure, where 1 Å³ is 6.24 meV/GPa. It's the crystal's change of volume at a fixed number of sites. An atom's listed neighbours are only its nearest, and may leave out bonds that are over about a tenth longer. A charged defect's values depend on where its electrons go, and have the Fermi level tied to the valence band's top unless they name the conduction band. Where a strain splits either edge, dipoles and slopes take its mean, while the series takes the highest valence state and the lowest conduction one. Under biaxial strain the crystal is a film on the named plane with a free face, and under uniaxial stress a bar along the named direction with free sides, both by linear elasticity. The values hold only for the printed form and its copies under the host's symmetry. Any form on an unlike site or along an unlike bond wasn't strained, though it can lie close in energy and have slopes of the other sign.", "notes": ["By the search it can also take the charge -2, at which it wasn't strained.", "All the methods share a supercell and k-point that needn't have the host's symmetry. Where an unpaired electron has nearly equal orbitals to choose from, that can pick one or turn the dipole.", "r²SCAN has no value for the charge +1, since a carrier spread over the supercell."], "host_crystal": {"space_group": "P2_1/c", "a_b_c_Å": {"HSE06": [5.127, 5.174, 5.302], "DD-r²SCAN": [5.102, 5.164, 5.274], "r²SCAN": [5.113, 5.182, 5.295], "HSEsol": [5.083, 5.153, 5.247]}, "β_in_HSE06_degrees": 99.6, "volume_per_atom_Å3": {"HSE06": 11.56, "DD-r²SCAN": 11.42, "r²SCAN": 11.53, "HSEsol": 11.3}, "bulk_modulus_GPa": {"HSE06": 209, "DD-r²SCAN": 202, "r²SCAN": 195, "HSEsol": 197}, "elastic_constants_in_HSE06_GPa": {"C11": 358, "C12": 180, "C13": 107, "C15": 45, "C22": 421, "C23": 174, "C25": -9, "C33": 305, "C35": 2, "C44": 97, "C46": -11, "C55": 101, "C66": 141}, "band_gap_eV": {"HSE06": 5.72, "DD-r²SCAN": 6.59, "r²SCAN": 4.59, "HSEsol": 5.64}, "gap_under_pressure_meV_per_GPa": {"HSE06": 0.4, "DD-r²SCAN": 7.8, "r²SCAN": 5.4, "HSEsol": 11.3}, "dipole_to_add_per_unit_charge_for_the_conduction_band_in_HSE06_eV": [0.9, 1.7, -2.1, 0.0, -2.7, 0.0]}, "states": [{"charge": 1, "net_spin_μB": 1, "structure_in_HSE06": {"point_group_within_0.04_Å": "1", "in_words": "One Y has 7 O at 2.16 to 2.36 Å, and lies on a site of Hf, which in the perfect crystal has 7 neighbours at a mean 2.15 Å. One Nb has 7 O at 1.88 to 2.24 Å, and lies on a site of Hf, which in the perfect crystal has 7 neighbours at a mean 2.15 Å. The largest moments, in μB, are 0.74 on O.", "nearest_atoms_Å": ["Y -1.44 -1.35 0.19", "Nb 1.43 1.35 -0.20", "O -0.13 0.34 -0.45", "O 0.32 2.78 0.47", "O 0.75 1.95 -2.05", "O 2.97 2.40 -1.13", "O 2.07 -0.11 1.16", "O 0.40 -2.41 0.60", "O 2.55 2.33 1.41", "O -2.17 -2.83 -1.26", "O 2.52 -0.20 -1.39", "O -2.60 -2.87 1.47", "O -2.57 -0.19 -1.45", "O -3.03 -0.11 1.30", "O -0.59 -0.55 2.25"]}, "Bader_charges_and_volumes_in_HSE06": "Y +2.27 e and 11.6 Å³; Nb +2.94 e and 8.9 Å³; the perfect host's Hf +2.77 e and 9.8 Å³; the perfect host's O -1.39 e and 12.5 Å³", "elastic_dipole_eV": {"HSE06": [4.0, 5.6, 4.6, 0.6, 0.8, -0.4], "DD-r²SCAN": [3.8, 6.6, 3.8, 0.6, 1.1, -0.9], "HSEsol": [2.5, 4.9, 1.9, 0.0, 1.1, -0.3]}, "relaxation_volume_Å3": {"HSE06": 3.3, "DD-r²SCAN": 2.9, "HSEsol": 1.6}, "relaxation_volume_with_the_Fermi_level_at_the_conduction_band_Å3": {"HSE06": 3.4, "DD-r²SCAN": 4.1, "HSEsol": 3.4}, "slopes_of_the_formation_energy": {"meV_per_%_of_biaxial_strain": {"(0 0 1)": {"HSE06": -51, "DD-r²SCAN": -65, "HSEsol": -53}}, "meV_per_%_of_strain_under_uniaxial_stress": {"[1 0 0]": {"HSE06": -8, "DD-r²SCAN": -3, "HSEsol": 2}}}}, {"charge": 0, "net_spin_μB": 0, "structure_in_HSE06": {"point_group_within_0.1_Å": "1", "in_words": "One Y has 7 O at 2.15 to 2.32 Å, and lies on a site of Hf, which in the perfect crystal has 7 neighbours at a mean 2.15 Å. One Nb has 7 O at 1.88 to 2.25 Å, and lies on a site of Hf, which in the perfect crystal has 7 neighbours at a mean 2.15 Å.", "nearest_atoms_Å": ["Y -1.44 -1.33 0.22", "Nb 1.44 1.33 -0.22", "O -0.12 0.32 -0.51", "O 0.33 2.76 0.46", "O 2.09 -0.10 1.12", "O 2.98 2.38 -1.14", "O 0.76 1.95 -2.08", "O 0.39 -2.41 0.55", "O 2.56 2.33 1.41", "O -2.17 -2.84 -1.27", "O 2.53 -0.23 -1.42", "O -0.66 -0.60 2.19", "O -3.09 -0.13 1.26", "O -2.61 -2.90 1.45", "O -2.56 -0.20 -1.48"]}, "Bader_charges_and_volumes_in_HSE06": "Y +2.27 e and 11.5 Å³; Nb +2.94 e and 8.9 Å³", "elastic_dipole_eV": {"HSE06": [4.1, 4.4, 3.9, 0.2, 0.6, 2.5], "DD-r²SCAN": [4.4, 5.0, 3.9, 0.1, 0.8, 2.5], "r²SCAN": [4.9, 5.5, 4.2, 0.2, 0.8, 2.3], "HSEsol": [3.9, 4.3, 3.2, 0.0, 0.7, 2.4]}, "relaxation_volume_Å3": {"HSE06": 3.0, "DD-r²SCAN": 3.2, "r²SCAN": 3.6, "HSEsol": 2.7}, "slopes_of_the_formation_energy": {"meV_per_%_of_biaxial_strain": {"(0 0 1)": {"HSE06": -46, "DD-r²SCAN": -54, "r²SCAN": -60, "HSEsol": -49}}, "meV_per_%_of_strain_under_uniaxial_stress": {"[1 0 0]": {"HSE06": -16, "DD-r²SCAN": -17, "r²SCAN": -19, "HSEsol": -15}}}}, {"charge": -1, "net_spin_μB": 1, "structure_in_HSE06": {"point_group_within_0.04_Å": "1", "in_words": "One Nb has 7 O at 2.00 to 2.26 Å, and lies on a site of Hf, which in the perfect crystal has 7 neighbours at a mean 2.15 Å. One Y has 7 O at 2.16 to 2.36 Å, and lies on a site of Hf, which in the perfect crystal has 7 neighbours at a mean 2.15 Å. The largest moments, in μB, are 0.76 on Nb.", "nearest_atoms_Å": ["Nb -1.23 0.21 -1.08", "Y 1.23 -0.21 1.08", "O -0.65 0.84 0.72", "O 0.42 -0.93 -0.92", "O -0.05 1.67 -1.83", "O -1.86 -1.28 -2.52", "O 0.02 -1.84 1.85", "O -2.34 1.22 -2.72", "O -2.89 1.31 -0.12", "O 1.95 1.30 2.57", "O -2.33 -1.36 0.11", "O 2.87 -1.41 0.04", "O 2.40 1.37 -0.15", "O 2.41 -1.33 2.78"]}, "Bader_charges_and_volumes_in_HSE06": "Nb +2.56 e and 10.3 Å³; Y +2.26 e and 11.5 Å³", "elastic_dipole_eV": {"HSE06": [9.8, 6.3, 4.1, -0.5, -0.6, 0.7], "DD-r²SCAN": [11.0, 7.1, 5.4, -0.6, -0.7, 0.7], "r²SCAN": [10.7, 7.1, 5.2, -0.6, -0.7, 0.7], "HSEsol": [10.5, 6.0, 5.5, -0.6, -0.8, 0.6]}, "relaxation_volume_Å3": {"HSE06": 5.2, "DD-r²SCAN": 6.4, "r²SCAN": 6.4, "HSEsol": 6.4}, "relaxation_volume_with_the_Fermi_level_at_the_conduction_band_Å3": {"HSE06": 5.2, "DD-r²SCAN": 5.1, "r²SCAN": 5.5, "HSEsol": 4.6}, "slopes_of_the_formation_energy": {"meV_per_%_of_biaxial_strain": {"(0 0 1)": {"HSE06": -125, "DD-r²SCAN": -131, "r²SCAN": -130, "HSEsol": -115}}, "meV_per_%_of_strain_under_uniaxial_stress": {"[1 0 0]": {"HSE06": -72, "DD-r²SCAN": -81, "r²SCAN": -77, "HSEsol": -82}}}}], "levels": [{"transition": "(+1/0)", "above_the_valence_band_eV": {"HSE06": 0.3, "DD-r²SCAN": 0.77, "HSEsol": 0.25}, "growth_of_its_distance_from_the_valence_band_meV_per_GPa": {"HSE06": -2, "DD-r²SCAN": 2, "HSEsol": 7}, "growth_of_its_distance_from_the_conduction_band_meV_per_GPa": {"HSE06": 2, "DD-r²SCAN": 6, "HSEsol": 4}}, {"transition": "(0/-1)", "notes": ["These charges' lowest forms are different centres, on unlike sites, along unlike axes or with their parts exchanged. So this level and its shifts hold only if the defect can move from one to the other."], "above_the_valence_band_eV": {"HSE06": 4.02, "DD-r²SCAN": 4.42, "r²SCAN": 3.4, "HSEsol": 4.1}, "growth_of_its_distance_from_the_valence_band_meV_per_GPa": {"HSE06": 14, "DD-r²SCAN": 20, "r²SCAN": 17, "HSEsol": 23}, "growth_of_its_distance_from_the_conduction_band_meV_per_GPa": {"HSE06": -13, "DD-r²SCAN": -12, "r²SCAN": -12, "HSEsol": -12}}], "agreement_of_the_methods": "Each of the defect's volumes and slopes has 3 to 4 methods. Of the 15 that aren't close to zero, they differ on the sign of 2 (the uniaxial slope for the charge +1 on [1 0 0] and the shift of (+1/0) from the valence band), and their range is a median 22% of the largest size. They differ on the order of the charges' volumes.", "series_in_HSE06": {"hydrostatic_pressure": {"volume_change_%": [-1.5, 0.0, 1.5], "pressure_GPa": [3.05, 0.0, -3.16], "band_gap_eV": [5.732, 5.718, 5.723], "charge_+1": {"change_in_formation_energy_meV": [49, 0, -77], "the_same_at_the_conduction_band_meV": [62, 0, -72], "mean_distance_from_Y_to_its_7_nearest_O_Å": [2.255, 2.265, 2.277], "mean_distance_from_Nb_to_its_5_nearest_O_Å": [2.008, 2.01, 2.011]}, "charge_0": {"change_in_formation_energy_meV": [54, 0, -63], "mean_distance_from_Y_to_its_7_nearest_O_Å": [2.248, 2.259, 2.271], "mean_distance_from_Nb_to_its_5_nearest_O_Å": [2.005, 2.005, 2.006]}, "charge_-1": {"change_in_formation_energy_meV": [108, 0, -97], "mean_distance_from_Nb_to_its_6_nearest_O_Å": [2.098, 2.105, 2.112], "mean_distance_from_Y_to_its_7_nearest_O_Å": [2.25, 2.26, 2.272]}, "(+1/0)_above_the_valence_band_eV": [0.301, 0.295, 0.309], "(0/-1)_between_different_centres_above_the_valence_band_eV": [4.072, 4.018, 3.984]}, "biaxial_strain_on_(0 0 1)": {"strain_%": [-2.0, -1.0, 0.0, 1.0, 2.0], "stress_GPa": [-8.91, -4.41, 0.0, 4.24, 8.28], "volume_change_per_unit_strain": 1.08, "band_gap_eV": [5.882, 5.782, 5.718, 5.67, 5.63], "rise_of_the_valence_top_beyond_its_mean_slope_meV": [-37, -8, 0, -7, -28], "charge_+1": {"change_in_formation_energy_meV": [51, 39, 0, -60, -139], "the_same_at_the_conduction_band_meV": [215, 103, 0, -108, -228], "mean_distance_from_Y_to_its_7_nearest_O_Å": [2.247, 2.256, 2.265, 2.274, 2.284], "mean_distance_from_Nb_to_its_5_nearest_O_Å": [1.992, 2.002, 2.01, 2.017, 2.023]}, "charge_0": {"change_in_formation_energy_meV": [75, 43, 0, -49, -105], "mean_distance_from_Y_to_its_7_nearest_O_Å": [2.24, 2.249, 2.259, 2.269, 2.279], "mean_distance_from_Nb_to_its_5_nearest_O_Å": [1.988, 1.998, 2.005, 2.012, 2.018]}, "charge_-1": {"change_in_formation_energy_meV": [263, 128, 0, -122, -239], "mean_distance_from_Nb_to_its_6_nearest_O_Å": [2.091, 2.098, 2.105, 2.112, 2.119], "mean_distance_from_Y_to_its_7_nearest_O_Å": [2.243, 2.251, 2.26, 2.27, 2.28]}, "(+1/0)_above_the_valence_band_eV": [0.319, 0.299, 0.295, 0.306, 0.33], "(0/-1)_between_different_centres_above_the_valence_band_eV": [4.206, 4.103, 4.018, 3.945, 3.884]}, "uniaxial_stress_along_[1 0 0]": {"strain_%": [-1.0, 0.0, 1.0], "stress_GPa": [-2.48, 0.0, 2.59], "volume_change_per_unit_strain": 0.49, "band_gap_eV": [5.737, 5.718, 5.7], "charge_+1": {"change_in_formation_energy_meV": [3, 0, -13], "the_same_at_the_conduction_band_meV": [22, 0, -31], "mean_distance_from_Y_to_its_7_nearest_O_Å": [2.262, 2.265, 2.268], "mean_distance_from_Nb_to_its_5_nearest_O_Å": [2.009, 2.01, 2.011]}, "charge_0": {"change_in_formation_energy_meV": [14, 0, -18], "mean_distance_from_Y_to_its_7_nearest_O_Å": [2.256, 2.259, 2.262], "mean_distance_from_Nb_to_its_5_nearest_O_Å": [2.005, 2.005, 2.006]}, "charge_-1": {"change_in_formation_energy_meV": [71, 0, -73], "mean_distance_from_Nb_to_its_6_nearest_O_Å": [2.103, 2.105, 2.107], "mean_distance_from_Y_to_its_7_nearest_O_Å": [2.258, 2.26, 2.263]}, "(+1/0)_above_the_valence_band_eV": [0.306, 0.295, 0.29], "(0/-1)_between_different_centres_above_the_valence_band_eV": [4.074, 4.018, 3.962]}}, "run_times": ["HSE06 relaxation and search for lower states of the perfect supercell, in the DFT code (144 atoms): 42 s on one H200.", "HSE06 relaxation and search for lower states, in the DFT code, 3 runs (144 atoms): 45 to 73 s each on one H100.", "HSE06 relaxations and searches for lower states under strain of the perfect supercell, in the DFT code, 2 runs (144 atoms): 76 to 92 s each on one H200.", "HSE06 relaxations and searches for lower states under strain of the perfect supercell, in the DFT code (144 atoms): 138 s on one H100.", "HSE06 relaxations and searches for lower states under strain, in the DFT code, 3 runs (144 atoms): 284 to 456 s each on one H100.", "DD-r²SCAN relaxation and search for lower states of the perfect supercell, in the DFT code (144 atoms): 56 s on one H200.", "DD-r²SCAN relaxation and search for lower states, in the DFT code, 3 runs (144 atoms): 60 to 91 s each on one H100.", "r²SCAN relaxation and search for lower states of the perfect supercell, in the DFT code (144 atoms): 178 s on 16 vCPUs (AMD EPYC).", "r²SCAN relaxation and search for lower states, in the DFT code, 3 runs (144 atoms): 225 to 458 s each on 16 vCPUs (Intel Xeon 6975P-C).", "HSEsol relaxation and search for lower states of the perfect supercell, in the DFT code (144 atoms): 58 s on one H100.", "HSEsol relaxation and search for lower states, in the DFT code, 3 runs (144 atoms): 57 to 97 s each on one H100."]}